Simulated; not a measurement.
{"formula": "YBiSiO5", "space_group": "Pbca", "property": "effective masses", "method": {"name": "r²SCAN without spin–orbit coupling or phonons, as the bare bands' conductivity masses, averaged over each edge's carriers at 300 K", "program": "The DFT code and BoltzTraP2 26.3.1"}, "notes": ["A carrier's mass is the harmonic mean over directions.", "The distance to the next band is the least at one k-point, among the states within 0.1 eV of the edge.", "Spin–orbit coupling on its heavy atoms can change the masses markedly.", "Coordinates of k are in the reciprocal axes of the conventional cell.", "The remaining notes are on the crystal's structure and ground state.", "With spin–orbit coupling a gap in r²SCAN is usually too narrow, so it needn't be nearer the real one than the gap without."], "caution": "Some of these results are doubtful; see the notes after them.", "values": {"electron_mass_mₑ": 1.2, "electron_masses_by_direction_mₑ": {"along c": 0.9, "along a": 1.3, "along b": 1.5}, "electron_density_of_states_mass_mₑ": 1.9, "effective_density_of_conduction_states_at_300_K_per_cm3": 6.6e+19, "conduction_bottom_at": "zone-boundary point k = (0.5, 0, 0)", "distance_to_the_next_conduction_band_eV": 0.0, "hole_mass_mₑ": 9.2, "hole_masses_by_direction_mₑ": {"along a": 5.7, "along b": 13, "along c": 14}, "hole_density_of_states_mass_mₑ": 11, "effective_density_of_valence_states_at_300_K_per_cm3": 9.7e+20, "valence_top_at": "near k = (0.35, 0, 0)", "distance_to_the_next_valence_band_eV": 0.0}, "structure": {"cell": {"a": 5.253, "b": 14.892, "c": 10.925}, "sites": [["Y", "8c", 0.0097, 0.0505, 0.1411], ["Bi", "8c", 0.0426, 0.7399, 0.1455], ["Si", "8c", 0.009, 0.0986, 0.5942], ["O", "8c", 0.0538, 0.1949, 0.6667], ["O", "8c", 0.1226, 0.5246, 0.817], ["O", "8c", 0.1806, 0.6229, 0.0208], ["O", "8c", 0.2092, 0.5685, 0.5436], ["O", "8c", 0.247, 0.1513, 0.2631]], "relaxed_in": "r²SCAN", "starting_structure": "a guess, made by putting other elements into another crystal's structure, and relaxing or resizing it with learned potentials"}, "ground_state": {"method": "r²SCAN", "program": "dft", "energy_above_hull_meV_per_atom": 0, "magnetic_order": "none"}, "notes_on_the_results": {"notes": ["With spin–orbit coupling the conduction bottom is at Γ, so the electrons' masses may differ from these.", "The remaining notes are on the crystal's structure and ground state.", "The ground state's band edges weren't searched for again with spin–orbit coupling, so its gap with that may be too wide.", "Without spin–orbit coupling, a wide gap in r²SCAN of an oxide of Bi is typically within about 10% of the measured edge of absorption."], "on_the_method": {"known_error": "We have no test on bands as narrow as its holes', whose masses depend strongly on the functional, and whose real carriers often hop as small polarons."}}, "run_times": {"this_property": ["r²SCAN single point with band energies, 7 runs (64 atoms, 16 k-points): from 16 s (bands at 22 k-points) to 6.0 min (bands at 320 k-points) on 16 vCPUs, summing to 18 min.", "BoltzTraP2, band interpolation and Boltzmann transport (64 atoms, 26 bands, 450 irreducible k-points): 9 s on 4 vCPUs (AMD EPYC).", "Together these used 4.8 vCPU-hours."]}}